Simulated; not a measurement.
{"subject": "Diffusion of B along the Σ5 (210)[001] symmetric tilt boundary of Ir (fcc)", "series": ["Solutes and the host's own atoms diffusing along the Σ5 (210)[001] symmetric tilt boundary of Ir (fcc), in which the moving element changes", "Diffusion of B along grain boundaries of Ir (fcc), in which the boundary changes", "Diffusion of B along the Σ5 (210)[001] symmetric tilt boundary of metals, in which the host changes"], "method": "Plane-wave PAW r²SCAN in our DFT code, at a cutoff of 570 eV, with no spin–orbit coupling, zero-point energy, tunnelling or entropy. The periodic cell has 150 sites and one defect, 8.6 Å from its images. Its size is fixed, as are the atoms at its second boundary, 13.3 Å away. The perfect crystal's cell has 108 sites, and meshes that are about as dense. A learned potential proposed the defect's forms and the hops between them, some of several atoms at once, within about 4.5 Å of the boundary. An optimiser of ours then relaxed on r²SCAN's forces the forms that might be lowest, and the forms and saddles of the lowest routes, aiming at 0.03 eV/Å, on 5 k-points and with a Gaussian smearing of 0.25 eV. Those runs had no spin. Hops in which atoms pass from site to site in a ring round the cell were left out. Each relaxed hop was traced from end to end, in steps that move no atom by more than about 1 Å, so a short one may have no points but its ends and its top. No frequencies were calculated. Each energy is a single point on 25 k-points, with a search for lower electronic states, extrapolated from a smearing of 0.15 eV. There the program solves a few k-points and interpolates to the rest, and the search's trials take a coarser mesh. The other methods are such single points on r²SCAN's deciding structures, on 25 k-points, scaled to their own volume of Ir: PBEsol (330 eV, lengths × 0.9959) and RPBE (330 eV, lengths × 1.011). Lengths, charges and moments are r²SCAN's. A route is a chain of hops that carries B on without end, at least partly along the named direction, and its migration barrier is its highest point over that defect's lowest form. Each activation energy counts from the lowest state in its own cell, so where the boundary binds the mover it can have a higher one than the crystal and still carry more. An activation energy adds the cost of forming that defect from the lowest state of B in the same cell, with the host's atoms taken from or given to the perfect crystal. B was made to travel only as an interstitial.", "known_errors": "In random cases without a gap, a second search, twice as hard and on another potential, changed the easiest direction's value by 0.03 eV on average (2% of the mean value), and by over 0.1 eV in 4 of 32, and the other direction's by 0.02 eV on average (1% of the mean value), and by over 0.1 eV in 3 of 32. In tests, mostly of metals' grain boundaries, a new search in a cell of about twice the area changed the easiest direction's value by 0.15 eV on average (8% of the mean value), and by over 0.1 eV in 7 of 12, and the other direction's by 0.13 eV on average (6% of the mean value), and by over 0.1 eV in 3 of 11. One ordered boundary or interface at 0 K isn't a real one, which is more disordered and has many routes.", "lab_check": "This sort missed its lab check, of activation energies in metals. Differences between guests in one metal were off by 0.41 eV, or 148% of their measured size. Differences between metals' self-diffusion were off by 0.50 eV, or 54% of their measured size. Most guests' measurements are of the triple product, which includes segregation, and were compared with the route's top over the guest in the perfect crystal. The median of three of our higher-energy boundaries stood for a polycrystal. Each was taken in its easiest direction, though a real polycrystal needs the harder ones too.", "clean_boundary": {"method": "r²SCAN", "crystal": "fcc", "sigma": 5, "disorientation_deg": 36.87, "energy_J_m2": 1.634, "excess_volume_A": 0.4, "work_of_separation_J_m2": 5.07, "roomiest_hole_radius_A": 2.25, "roomiest_hole_radius_in_the_bulk_A": 1.92, "repeat_in_coincidence_cells": 1, "found_by": "A search of 5,099 trials on interatomic potentials, ranked by the learned PET-MAD, varied the grains' slide, the boundary's number of atoms and its repeat, at the crystal's composition. r²SCAN relaxed the lowest candidates, and this is the lowest of those that ended soundly, or the simplest that ties with it."}, "in_the_perfect_crystal": [{"defect": "B on a site", "searched": {"PET-MAD": {"starts": 5, "forms": 1}, "r²SCAN": {"forms": 1}}, "forms": [{"form": "A", "B": {"neighbours_A": {"Ir": [2.04, 2.04, 2.04, 2.05, 2.47]}, "next_atom_beyond_those_A": 3.06, "Voronoi_volume_A3": 12.5, "from_the_nearest_Ir_site_A": 1.39, "Bader_charge_e": 0.48}, "over_the_lowest_form_eV": {"r²SCAN": 0.0}}], "lowest_form_over_the_lowest_state_of_B_here_eV": {"r²SCAN": 0.61, "PBEsol": 0.79, "RPBE": 0.68}}, {"defect": "B as an interstitial", "searched": {"PET-MAD": {"starts": 23, "forms": 2, "paths": 8}, "r²SCAN": {"forms": 2, "paths": 1}}, "forms": [{"form": "A", "B": {"neighbours_A": {"Ir": [2.05, 2.05, 2.05, 2.05, 2.05, 2.05]}, "next_atom_beyond_those_A": 3.36, "Voronoi_volume_A3": 8.7, "Bader_charge_e": 0.39}, "over_the_lowest_form_eV": {"r²SCAN": 0.0}}, {"form": "B", "B": {"neighbours_A": {"Ir": [1.92, 1.93, 1.93, 1.93]}, "next_atom_beyond_those_A": 3.2, "Voronoi_volume_A3": 10.5, "Bader_charge_e": 1.04}, "over_the_lowest_form_eV": {"r²SCAN": 2.33}}], "lowest_form_over_the_lowest_state_of_B_here_eV": {"r²SCAN": 0.0, "PBEsol": 0.0, "RPBE": 0.0}, "main_hops": [{"hop": 1, "between_forms": ["A", "B"], "atoms_that_move_A": [["B", 1.66]], "B_at_the_top": {"neighbours_A": {"Ir": [1.89, 1.89, 1.89, 2.1]}, "next_atom_beyond_those_A": 2.86, "Voronoi_volume_A3": 10.2, "Bader_charge_e": 1.07}, "top_over_its_two_ends_eV": {"r²SCAN": [2.4, 0.07]}, "top_over_the_lowest_form_eV": {"r²SCAN": 2.4}}], "lowest_route_in_any_direction": {"hops_in_a_repeat": 2, "repeat_A": 2.72, "highest_hop": 1, "migration_barrier_eV": {"r²SCAN": 2.4, "PBEsol": 2.5, "RPBE": 2.26}}}], "at_the_boundary": [{"defect": "B on a site", "searched": {"PET-MAD": {"starts": 26, "forms": 12}, "r²SCAN": {"forms": 7}}, "forms": [{"form": "A", "B": {"height_A": 0.13, "neighbours_A": {"Ir": [2.06, 2.06, 2.08, 2.08, 2.19]}, "next_atom_beyond_those_A": 3.36, "Voronoi_volume_A3": 12.4, "from_the_nearest_Ir_site_A": 1.93, "Bader_charge_e": 0.42}, "over_the_lowest_form_eV": {"r²SCAN": 0.0}}], "lowest_form_over_the_lowest_state_of_B_here_eV": {"r²SCAN": 0.87, "PBEsol": 1.02, "RPBE": 0.83}}, {"defect": "B as an interstitial", "searched": {"PET-MAD": {"starts": 70, "forms": 16, "paths": 132}, "r²SCAN": {"forms": 2, "paths": 3, "further_tops_looked_at": 6}}, "forms": [{"form": "A", "B": {"height_A": 0.03, "neighbours_A": {"Ir": [2.09, 2.09, 2.11, 2.12, 2.21, 2.22]}, "next_atom_beyond_those_A": 3.41, "Voronoi_volume_A3": 10.5, "Bader_charge_e": 0.35}, "over_the_lowest_form_eV": {"r²SCAN": 0.0}}, {"form": "B", "B": {"height_A": 0.03, "neighbours_A": {"Ir": [2.15, 2.15, 2.23, 2.37, 2.37, 2.38, 2.38]}, "next_atom_beyond_those_A": 2.85, "Voronoi_volume_A3": 10.7, "Bader_charge_e": 0.3}, "over_the_lowest_form_eV": {"r²SCAN": 0.32}}], "lowest_form_over_the_lowest_state_of_B_here_eV": {"r²SCAN": 0.0, "PBEsol": 0.0, "RPBE": 0.0}, "main_hops": [{"hop": 1, "between_forms": ["A", "B"], "atoms_that_move_A": [["B", 1.93]], "B_at_the_top": {"height_A": 0.03, "neighbours_A": {"Ir": [1.99, 1.99]}, "next_atom_beyond_those_A": 2.2, "Voronoi_volume_A3": 11.3, "Bader_charge_e": 0.46}, "top_over_its_two_ends_eV": {"r²SCAN": [0.61, 0.28]}, "top_over_the_lowest_form_eV": {"r²SCAN": 0.61}}, {"hop": 2, "between_forms": ["B", "B"], "atoms_that_move_A": [["B", 3.85]], "B_at_the_top": {"height_A": 0.01, "neighbours_A": {"Ir": [1.89, 1.98, 1.98]}, "next_atom_beyond_those_A": 2.7, "Voronoi_volume_A3": 12.3, "Bader_charge_e": 0.88}, "top_over_its_two_ends_eV": {"r²SCAN": [1.22, 1.22]}, "top_over_the_lowest_form_eV": {"r²SCAN": 1.54}}, {"hop": 3, "between_forms": ["A", "B"], "atoms_that_move_A": [["B", 3.05]], "B_at_the_top": {"height_A": 0.04, "neighbours_A": {"Ir": [1.89, 1.97, 1.97]}, "next_atom_beyond_those_A": 2.9, "Voronoi_volume_A3": 12.5, "Bader_charge_e": 0.97}, "top_over_its_two_ends_eV": {"r²SCAN": [2.02, 1.69]}, "top_over_the_lowest_form_eV": {"r²SCAN": 2.02}}], "lowest_route_along_[001]": {"hops_in_a_repeat": 1, "repeat_A": {"[001]": 3.84, "[1-20]": 0.0}, "highest_hop": 2, "migration_barrier_eV": {"r²SCAN": 1.54, "PBEsol": 1.63, "RPBE": 1.46}}, "lowest_route_along_[1-20]": {"hops_in_a_repeat": 2, "repeat_A": {"[001]": 1.92, "[1-20]": 4.3}, "highest_hop": 3, "migration_barrier_eV": {"r²SCAN": 2.02, "PBEsol": 2.11, "RPBE": 1.89}}}], "result": {"in the perfect crystal": {"carried_in_r²SCAN_by": "B as an interstitial", "activation_energy_eV": {"r²SCAN": 2.4, "PBEsol": 2.5, "RPBE": 2.26}}, "along [001]": {"carried_in_r²SCAN_by": "B as an interstitial", "activation_energy_eV": {"r²SCAN": 1.54, "PBEsol": 1.63, "RPBE": 1.46}}, "along [1-20]": {"carried_in_r²SCAN_by": "B as an interstitial", "activation_energy_eV": {"r²SCAN": 2.02, "PBEsol": 2.11, "RPBE": 1.89}}, "segregation_energy_eV_negative_if_bound": {"r²SCAN": -1.85, "PBEsol": -1.9, "RPBE": -1.68}, "easiest_top_over_the_lowest_state_in_the_perfect_crystal_eV": {"r²SCAN": -0.31, "PBEsol": -0.28, "RPBE": -0.22}, "easiest_direction_less_the_perfect_crystal_eV": {"r²SCAN": -0.86, "PBEsol": -0.87, "RPBE": -0.8}, "agreement": "The methods agree on the sign. In r²SCAN, PBEsol and RPBE the activation energy is lower along the boundary. They span 0.07 eV, or 8% of the largest.", "with_the_segregation_energy_counted": {"about": "That difference plus the segregation energy is the change in the activation energy of the flux of B, while it's dilute and in equilibrium with the perfect crystal. A strongly bound one soon fills its sites, and then gains less.", "easiest_direction_less_the_perfect_crystal_eV": {"r²SCAN": -2.71, "PBEsol": -2.78, "RPBE": -2.48}, "agreement": "The methods agree on the sign. In r²SCAN, PBEsol and RPBE that flux has a lower activation energy along the boundary. They span 0.30 eV, or 11% of the largest."}, "second_code": "On the same structures and the relaxations' k-points, r²SCAN gives the easiest route a migration barrier of 1.53 eV in our DFT code and 1.53 eV in VASP, 0% apart.", "log10_rates": {"about": "The common logarithm of (kT/h) exp(−E/kT), per second, with that activation energy as E. The prefactor is assumed, and entropies and correlation are left out, so it may be off by a few powers of ten.", "at_100_C": {"easiest direction": {"r²SCAN": -7.9, "PBEsol": -9.1, "RPBE": -6.8, "spread": 2.3}, "perfect crystal": {"r²SCAN": -19.5, "PBEsol": -20.9, "RPBE": -17.6, "spread": 3.3}}, "at_400_C": {"easiest direction": {"r²SCAN": 1.6, "PBEsol": 0.9, "RPBE": 2.2, "spread": 1.3}, "perfect crystal": {"r²SCAN": -4.8, "PBEsol": -5.6, "RPBE": -3.8, "spread": 1.8}}}}, "structures": {"of": "B as an interstitial, at the boundary, relaxed in r²SCAN", "cell_A": [[9.6125, 4.2988, 0.0], [0.0, 8.5976, 0.0], [0.0, 0.0, 26.6006]], "boundary_at_z_A": 13.3, "symbols": "Ir Ir Ir Ir Ir Ir Ir Ir Ir Ir Ir Ir Ir Ir Ir Ir Ir Ir Ir Ir Ir Ir Ir Ir Ir Ir Ir Ir Ir Ir Ir Ir Ir Ir Ir Ir Ir Ir Ir Ir Ir Ir Ir Ir Ir Ir Ir Ir Ir Ir Ir Ir Ir Ir Ir Ir Ir Ir Ir Ir Ir Ir Ir Ir Ir Ir Ir Ir Ir Ir Ir Ir Ir Ir Ir Ir Ir Ir Ir Ir Ir Ir Ir Ir Ir Ir Ir Ir Ir Ir Ir Ir Ir Ir Ir Ir Ir Ir Ir Ir Ir Ir Ir Ir Ir Ir Ir Ir Ir Ir Ir Ir Ir Ir Ir Ir Ir Ir Ir Ir Ir Ir Ir Ir Ir Ir Ir Ir Ir Ir Ir Ir Ir Ir Ir Ir Ir Ir Ir Ir Ir Ir Ir Ir Ir Ir Ir Ir Ir Ir B", "lowest_form_A": [[3.84, 0.48, 1.17], [3.84, 3.02, 1.84], [3.84, 3.0, 24.7], [3.84, 0.45, 25.37], [1.92, 2.21, 26.58], [5.77, 4.78, 1.17], [5.77, 7.32, 1.84], [5.77, 7.3, 24.7], [5.77, 4.75, 25.37], [3.84, 6.51, 26.58], [7.69, 9.08, 1.17], [7.69, 11.62, 1.84], [7.69, 11.59, 24.7], [7.69, 9.05, 25.37], [5.77, 10.81, 26.58], [9.61, 4.78, 1.17], [9.61, 7.32, 1.84], [9.61, 7.3, 24.7], [9.61, 4.75, 25.37], [7.69, 6.51, 26.58], [11.54, 9.08, 1.17], [11.54, 11.62, 1.84], [11.54, 11.59, 24.7], [11.54, 9.05, 25.37], [9.61, 10.81, 26.58], [1.92, 1.3, 2.74], [1.92, 3.86, 3.63], [3.84, 2.15, 4.44], [1.92, 0.43, 5.32], [1.92, 3.01, 6.2], [3.84, 1.3, 7.0], [3.84, 3.89, 7.89], [1.92, 2.17, 8.75], [3.84, 0.46, 9.59], [3.85, 3.03, 10.44], [1.92, 1.25, 11.31], [1.92, 3.9, 12.04], [4.01, 2.08, 13.27], [1.92, 3.89, 14.49], [1.92, 1.24, 15.22], [3.85, 3.02, 16.1], [3.84, 0.44, 16.95], [1.92, 2.15, 17.79], [3.84, 3.87, 18.65], [3.85, 1.28, 19.54], [1.92, 2.99, 20.34], [1.92, 0.41, 21.22], [3.85, 2.13, 22.1], [1.92, 3.83, 22.9], [1.92, 1.28, 23.8], [3.84, 5.6, 2.74], [3.84, 8.15, 3.64], [5.77, 6.45, 4.44], [3.84, 4.73, 5.31], [3.85, 7.31, 6.22], [5.77, 5.6, 7.0], [5.77, 8.18, 7.9], [3.84, 6.46, 8.77], [5.76, 4.76, 9.58], [5.77, 7.31, 10.47], [3.85, 5.59, 11.38], [3.86, 8.11, 12.06], [5.77, 6.36, 13.27], [3.87, 8.1, 14.48], [3.86, 5.58, 15.16], [5.77, 7.3, 16.07], [5.77, 4.74, 16.96], [3.85, 6.44, 17.77], [5.77, 8.17, 18.64], [5.77, 5.58, 19.54], [3.85, 7.29, 20.32], [3.85, 4.71, 21.23], [5.77, 6.43, 22.1], [3.85, 8.13, 22.9], [3.84, 5.58, 23.8], [5.77, 9.9, 2.74], [5.77, 12.45, 3.64], [7.69, 10.75, 4.44], [5.77, 9.03, 5.32], [5.77, 11.61, 6.21], [7.69, 9.9, 7.0], [7.69, 12.48, 7.9], [5.77, 10.76, 8.77], [7.69, 9.06, 9.58], [7.68, 11.61, 10.47], [5.77, 9.88, 11.37], [5.77, 12.43, 12.05], [7.69, 10.66, 13.27], [5.77, 12.42, 14.48], [5.78, 9.87, 15.17], [7.69, 11.59, 16.07], [7.69, 9.04, 16.96], [5.77, 10.74, 17.77], [7.69, 12.47, 18.64], [7.69, 9.88, 19.54], [5.77, 11.59, 20.32], [5.77, 9.01, 21.22], [7.69, 10.73, 22.1], [5.77, 12.43, 22.9], [5.77, 9.87, 23.8], [7.69, 5.6, 2.74], [7.69, 8.15, 3.64], [9.61, 6.45, 4.44], [7.69, 4.73, 5.32], [7.69, 7.31, 6.21], [9.61, 5.6, 7.0], [9.62, 8.19, 7.89], [7.69, 6.46, 8.76], [9.62, 4.76, 9.59], [9.6, 7.33, 10.44], [7.68, 5.58, 11.37], [7.69, 8.13, 12.06], [9.45, 6.38, 13.27], [7.69, 8.12, 14.48], [7.68, 5.57, 15.17], [9.61, 7.32, 16.1], [9.62, 4.74, 16.95], [7.69, 6.44, 17.77], [9.62, 8.17, 18.65], [9.61, 5.58, 19.54], [7.69, 7.29, 20.32], [7.69, 4.71, 21.22], [9.61, 6.43, 22.1], [7.69, 8.13, 22.9], [7.69, 5.57, 23.8], [9.61, 9.9, 2.74], [9.61, 12.45, 3.64], [11.54, 10.75, 4.44], [9.61, 9.03, 5.31], [9.61, 11.61, 6.22], [11.54, 9.91, 6.98], [11.54, 12.48, 7.9], [9.61, 10.76, 8.77], [11.53, 9.05, 9.56], [11.53, 11.6, 10.48], [9.6, 9.89, 11.38], [9.59, 12.41, 12.06], [11.54, 10.67, 13.27], [9.6, 12.4, 14.48], [9.6, 9.87, 15.16], [11.54, 11.59, 16.06], [11.54, 9.04, 16.98], [9.61, 10.74, 17.77], [11.54, 12.46, 18.64], [11.54, 9.89, 19.55], [9.61, 11.59, 20.32], [9.61, 9.01, 21.23], [11.54, 10.73, 22.1], [9.61, 12.43, 22.9], [9.61, 9.88, 23.8], [1.92, 2.05, 13.27]], "top_of_the_easiest_route_A": [[3.84, 0.48, 1.17], [3.84, 3.02, 1.84], [3.84, 3.0, 24.7], [3.84, 0.45, 25.37], [1.92, 2.21, 26.58], [5.77, 4.78, 1.17], [5.77, 7.32, 1.84], [5.77, 7.3, 24.7], [5.77, 4.75, 25.37], [3.84, 6.51, 26.58], [7.69, 9.08, 1.17], [7.69, 11.62, 1.84], [7.69, 11.59, 24.7], [7.69, 9.05, 25.37], [5.77, 10.81, 26.58], [9.61, 4.78, 1.17], [9.61, 7.32, 1.84], [9.61, 7.3, 24.7], [9.61, 4.75, 25.37], [7.69, 6.51, 26.58], [11.54, 9.08, 1.17], [11.54, 11.62, 1.84], [11.54, 11.59, 24.7], [11.54, 9.05, 25.37], [9.61, 10.81, 26.58], [1.92, 1.3, 2.74], [1.92, 3.86, 3.64], [3.84, 2.16, 4.44], [1.92, 0.43, 5.32], [1.92, 3.02, 6.22], [3.84, 1.31, 7.0], [3.85, 3.89, 7.9], [1.93, 2.17, 8.78], [3.84, 0.47, 9.59], [3.84, 3.01, 10.49], [1.92, 1.3, 11.39], [1.84, 3.89, 12.04], [3.85, 2.82, 13.26], [1.84, 3.87, 14.5], [1.92, 1.28, 15.15], [3.85, 2.99, 16.05], [3.84, 0.44, 16.95], [1.93, 2.14, 17.76], [3.85, 3.87, 18.64], [3.84, 1.28, 19.54], [1.92, 2.99, 20.32], [1.92, 0.41, 21.22], [3.84, 2.13, 22.1], [1.92, 3.83, 22.9], [1.92, 1.28, 23.8], [3.84, 5.6, 2.74], [3.84, 8.15, 3.64], [5.77, 6.46, 4.44], [3.84, 4.73, 5.31], [3.84, 7.32, 6.22], [5.76, 5.61, 6.99], [5.77, 8.19, 7.9], [3.84, 6.46, 8.77], [5.77, 4.77, 9.57], [5.78, 7.31, 10.47], [3.84, 5.52, 11.38], [3.84, 8.03, 11.99], [5.79, 6.39, 13.27], [3.85, 8.01, 14.55], [3.85, 5.5, 15.16], [5.78, 7.29, 16.08], [5.78, 4.75, 16.97], [3.85, 6.43, 17.77], [5.77, 8.16, 18.64], [5.77, 5.58, 19.55], [3.85, 7.29, 20.32], [3.84, 4.71, 21.22], [5.77, 6.43, 22.1], [3.84, 8.13, 22.9], [3.84, 5.57, 23.79], [5.77, 9.9, 2.74], [5.77, 12.45, 3.64], [7.69, 10.75, 4.45], [5.77, 9.03, 5.32], [5.77, 11.61, 6.22], [7.68, 9.91, 7.0], [7.7, 12.49, 7.9], [5.76, 10.76, 8.78], [7.68, 9.06, 9.59], [7.69, 11.63, 10.46], [5.77, 9.9, 11.4], [5.85, 12.49, 12.04], [7.7, 10.69, 13.28], [5.85, 12.47, 14.5], [5.77, 9.88, 15.15], [7.69, 11.61, 16.08], [7.68, 9.04, 16.95], [5.76, 10.74, 17.76], [7.7, 12.47, 18.64], [7.68, 9.88, 19.54], [5.77, 11.59, 20.32], [5.77, 9.01, 21.22], [7.69, 10.73, 22.09], [5.77, 12.43, 22.9], [5.77, 9.87, 23.8], [7.69, 5.6, 2.74], [7.69, 8.16, 3.64], [9.61, 6.46, 4.45], [7.69, 4.73, 5.32], [7.69, 7.31, 6.22], [9.62, 5.61, 7.0], [9.6, 8.19, 7.9], [7.7, 6.46, 8.76], [9.62, 4.77, 9.59], [9.61, 7.33, 10.46], [7.72, 5.62, 11.38], [7.69, 8.14, 12.06], [9.61, 6.39, 13.27], [7.69, 8.12, 14.48], [7.72, 5.6, 15.16], [9.61, 7.31, 16.08], [9.62, 4.74, 16.95], [7.7, 6.44, 17.78], [9.6, 8.17, 18.64], [9.62, 5.58, 19.54], [7.69, 7.29, 20.32], [7.69, 4.71, 21.22], [9.61, 6.43, 22.09], [7.69, 8.13, 22.9], [7.69, 5.58, 23.8], [9.61, 9.9, 2.74], [9.61, 12.46, 3.64], [11.53, 10.75, 4.44], [9.61, 9.03, 5.32], [9.61, 11.61, 6.22], [11.54, 9.9, 6.99], [11.54, 12.48, 7.9], [9.61, 10.76, 8.76], [11.53, 9.07, 9.57], [11.52, 11.6, 10.47], [9.59, 9.91, 11.38], [9.61, 12.44, 12.06], [11.52, 10.68, 13.27], [9.61, 12.42, 14.48], [9.59, 9.9, 15.16], [11.52, 11.58, 16.08], [11.53, 9.05, 16.97], [9.61, 10.74, 17.78], [11.54, 12.46, 18.64], [11.54, 9.88, 19.55], [9.61, 11.59, 20.32], [9.61, 9.01, 21.22], [11.53, 10.73, 22.1], [9.61, 12.43, 22.9], [9.61, 9.87, 23.8], [3.85, 0.93, 13.29]]}, "run_times": ["search for forms and paths on the learned potential PET-MAD, 13 runs (108 to 151 atoms): 1 to 378 s each on 8 vCPUs (AMD EPYC, AMD EPYC 9755, Intel Xeon).", "search for forms and paths on the learned potential PET-MAD, 2 runs (150 to 151 atoms): 29 to 1,386 s each on 16 vCPUs (AMD EPYC 9755, Intel Xeon).", "r²SCAN relaxations of forms, paths and saddles in our DFT code, 11 runs (150 to 151 atoms): 316 to 1,259 s each on 16 vCPUs (AMD EPYC, Intel Xeon).", "force constants on the learned potential PET-MAD, from which DFT's optimiser starts (150 atoms): 56 s on 8 vCPUs (AMD EPYC 9755).", "r²SCAN relaxations of forms, paths and saddles in our DFT code (150 atoms): 14 s on one H100.", "r²SCAN single point, with a search for lower electronic states, in our DFT code, 9 runs (109 to 151 atoms): 42 to 73 s each on one H100.", "PBEsol stresses of the perfect crystal, for its lattice, in our DFT code (1 atoms): 5 s on 16 vCPUs (AMD EPYC).", "PBEsol single point, with a search for lower electronic states, in our DFT code, 4 runs (150 to 151 atoms): 24 to 25 s each on one H100.", "RPBE stresses of the perfect crystal, for its lattice, in our DFT code (1 atoms): 5 s on 16 vCPUs (AMD EPYC).", "RPBE single point, with a search for lower electronic states, in our DFT code, 4 runs (150 to 151 atoms): 26 s each on one H100.", "r²SCAN single point, with a search for lower electronic states, in our DFT code, 2 runs (108 to 150 atoms): 49 to 64 s each on one H200.", "PBEsol single point, with a search for lower electronic states, in our DFT code (150 atoms): 23 s on one H200.", "RPBE single point, with a search for lower electronic states, in our DFT code (150 atoms): 28 s on one H200.", "r²SCAN relaxations of forms, paths and saddles in our DFT code, 4 runs (108 to 109 atoms): 287 to 868 s each on 8 vCPUs (AMD EPYC, Intel Xeon).", "r²SCAN single point, with a search for lower electronic states, in our DFT code (108 atoms): 1,091 s on 16 vCPUs (Intel Xeon).", "PBEsol single point, with a search for lower electronic states, in our DFT code, 4 runs (108 to 109 atoms): 189 to 496 s each on 8 vCPUs (AMD EPYC, Intel Xeon).", "RPBE single point, with a search for lower electronic states, in our DFT code, 4 runs (108 to 109 atoms): 189 to 335 s each on 8 vCPUs (AMD EPYC, Intel Xeon)."]}